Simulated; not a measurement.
{"material": "Pnma PtSi(011) on P2₁/c XeF₄(100)", "family": "metals on semiconductors and insulators", "design": {"substrate": "XeF4", "film": "PtSi", "fit": 1}, "method": "One abrupt interface between two stoichiometric slabs in vacuum, at 0 K, with the film strained to the substrate. Indices are on the axes of each space group's standard setting. Each crystal was relaxed beforehand in r²SCAN+rVV10 in VASP. The learned potential PET-MAD ranked its faces and endings, and with D3 chose the arrangement, and but for magnetic metals and some other magnets set the film's thinning and inner displacements and each slab's far face, which DFT holds as they are. r²SCAN+rVV10 in our DFT code (PAW, 480 eV, dipole correction) relaxed up to 6 Å on each side of the interface, and the same atoms of each slab alone, for up to three pairs of endings. The values are those of the pair with the highest work of separation less the cost of its two cuts, which is the potential's less what the bare slabs gain in DFT. Band edges are those of the unstrained bulk crystals in HSE06, plus any spin–orbit shift from r²SCAN in VASP, lined up by the atoms' potentials in each slab's middle, and followed to the interface along any field there.", "check_against_measurements": {"summary": "The barriers were compared with published measurements on 249 pairs, whatever face was measured and with a pair's two barriers related by its measured gap, and were 0.45 eV off for electrons and 0.53 for holes (root mean square), with the largest misses on wide gaps. Their differences between two substrates under one metal beat predicting none, though for electrons only narrowly without the gaps of over 5 eV, but those between two metals on one substrate didn't: they were 0.44 eV off against 0.38, though 70% of those measured at 0.2 eV or more had the right sign. The works were compared with those of 62 pairs, mostly from liquid drops on ceramics or glass and then raised by 28% (the median by which the solid metals' calculated surface energies exceed their liquids' measured surface tensions), and were 0.76 J/m² too high on average, most of all on nitrides, SiC and diamond, and their differences were worse than predicting none (1.04 against 0.54 J/m²). The dipole is unchecked. Where two metals' barriers were calculated to differ by 0.65 eV or more, the measured difference was typically a third of that, so a ranking of metals is the calculation's, and may not hold in real contacts. The 25 electron barriers that were calculated at 0.6 eV or less, with 1.5 eV or more for holes, were 0.5 eV too low on average. About a fifth of the library was added after this comparison: most of its magnets, ordered alloys and semimetals, every crystal of over 24 atoms, and those with Pr, Nd or a noble gas. Eleven electron barriers with those metals, seven of them Cr's, were then 0.77 eV off, or 0.43 without Cr on BN, which was 2.2 eV too low. Three more were stopped unfinished.", "properties": {"electron barrier": {"bar": "missed, with an error in a change of substrate of 0.63 eV, against a bar of 0.40 and 1.31 for predicting no change", "least_change_taken_as_resolved": "0.65 eV"}, "hole barrier": {"bar": "missed, with an error in a change of substrate of 0.80 eV, against a bar of 0.40 and 1.71 for predicting no change", "least_change_taken_as_resolved": "0.8 eV"}}, "failed": {"a barrier's change between two metals on one substrate": "an error of 0.44 eV, against a bar of 0.40 and 0.38 for predicting no change", "work of separation": "an error in a change of 1.04 J/m², against a bar of 0.45 and 0.54 for predicting no change"}}, "known_limit": "Against measurements of liquid metals on crystals with a gap, this method's works of separation did worse than predicting no change. They are those of ideal, clean faces, and can be many times the measured ones, above all on diamond, SiC and nitrides.", "warnings": ["Nothing tests how far the two crystals would react in time, or whether this interface could be grown. Other faces, endings or oxygen contents can give very different values."], "caution": "Some of these results are doubtful; see the notes after them.", "substrate": {"formula": "XeF4", "space_group": "P2_1/c", "lattice_lengths_A": [4.811, 5.646, 6.76], "face": "(100)", "cells_in_the_ending": 1, "outer_planes_before_relaxing": "F₂, Xe₂F₂ at 1.6 Å, F₂ at 2.0 Å", "on_the_relaxed_bare_face": "each element's outermost atom lies at a depth of 0.0 Å for F and 1.8 Å for Xe", "hse06_gap_eV": 4.65, "r2scan_rvv10_gap_without_spin_orbit_coupling_eV": 3.49, "spin_orbit_coupling_included": true, "bare_ionisation_energy_eV": 9.79, "bare_electron_affinity_eV": 5.15}, "film": {"formula": "PtSi", "space_group": "Pnma", "lattice_lengths_A": [5.611, 3.606, 5.932], "face": "(011)", "cells_in_the_ending": 1, "outer_planes_before_relaxing": "Si₂, Pt₂ at 0.9 Å, Pt₂ at 1.2 Å, Si₂ at 2.1 Å", "on_the_relaxed_bare_face": "each element's outermost atom lies at a depth of 0.0 Å for Si and 1.0 Å for Pt", "note": "The lattice lengths are the unstrained crystal's, and the bare levels the strained film's.", "bare_work_function_eV": 5.01}, "fit": "1 cell of PtSi(011) on 1 of XeF₄(100), with [100] along [010], in 38.2 Å² and 82 atoms; the film is strained by +0.6% and −2.6% in the plane and +1.0% along its normal", "values": {"electron_barrier_eV": 1.12, "hole_barrier_eV": 3.52, "work_of_separation_J_per_m2": 5.97, "shortest_distance_across_A": 1.58, "interface_dipole_eV": -1.26}, "standard_errors": {}, "definitions": {"electron_barrier_eV": "The substrate's conduction edge less the Fermi level.", "hole_barrier_eV": "The Fermi level less the substrate's valence edge.", "work_of_separation_J_per_m2": "The energy to part the interface into two relaxed slabs, with the film still strained.", "shortest_distance_across_A": "The shortest distance between an atom of the substrate and one of the film.", "interface_dipole_eV": "How far joining raises the film's levels against the substrate's, from where a common vacuum level puts them."}, "search": ["the learned potential PET-MAD, with D3's dispersion, relaxed 32 placings, and has a work of separation of 4.36 J/m² for this one", "XeF₄ ends, before relaxing and in one cell of its face, in F₂, Xe₂F₂ at 1.6 Å, F₂ at 2.0 Å", "PtSi ends, before relaxing and in one cell of its face, in Si₂, Pt₂ at 0.9 Å, Pt₂ at 1.2 Å, Si₂ at 2.1 Å"], "other_endings": [], "bonding": "shortest distance across 1.58 Å (Si–F, the film's atom first); contacts within 1.17 times their covalent radii and 0.7 Å of both atoms' shortest: Si–F 10.5 per nm² at 1.58–1.60 Å", "structure": {"cell_A": [[5.646, 0.0, 0.0], [0.0, 6.76, 0.0], [0.0, 0.0, 46.08]], "symbols": "F F F F Xe Xe F F F F F F F F Xe Xe F F F F F F F F Xe Xe F F F F F F F F Xe Xe F F F F F F F F Xe Xe F F F F Si Si Pt Pt Pt Pt Si Si Si Si Pt Pt Pt Pt Si Si Si Si Pt Pt Pt Pt Si Si Si Si Pt Pt Pt Pt Si Si", "substrate_atoms": 50, "positions_from_the_learned_potential_A": [[5.05, 4.39, 6.63], [3.47, 0.98, 6.64], [2.77, 5.53, 8.17], [0.07, 2.15, 8.15], [2.81, 0.74, 8.47], [0.03, 4.12, 8.46], [2.86, 2.71, 8.7], [5.63, 6.09, 8.71], [0.73, 3.85, 10.29], [2.09, 0.5, 10.29], [4.8, 1.32, 10.76], [3.69, 4.68, 10.76], [2.71, 2.58, 12.28], [0.11, 5.96, 12.28], [2.82, 4.53, 12.54], [0.0, 1.15, 12.54], [2.94, 6.49, 12.8], [5.53, 3.11, 12.8], [0.89, 1.0, 14.29], [1.93, 4.38, 14.29], [4.75, 5.43, 14.81], [3.72, 2.05, 14.81], [2.71, 6.7, 16.3], [0.11, 3.32, 16.3], [2.82, 1.9, 16.56], [0.0, 5.28, 16.56], [2.94, 3.85, 16.82], [5.53, 0.47, 16.82], [0.89, 5.12, 18.31], [1.93, 1.74, 18.31], [4.75, 2.79, 18.84], [3.72, 6.17, 18.84], [2.71, 4.06, 20.33], [0.11, 0.68, 20.33], [2.82, 6.02, 20.59], [0.0, 2.64, 20.59], [2.94, 1.21, 20.85], [5.53, 4.59, 20.85], [0.86, 2.43, 22.39], [1.99, 5.9, 22.4], [4.83, 6.74, 23.03], [3.76, 3.08, 22.57], [1.2, 2.8, 25.63], [4.62, 4.22, 24.51], [2.78, 3.23, 24.37], [5.3, 0.27, 24.92], [2.61, 4.89, 26.99], [0.07, 0.61, 27.05], [2.99, 1.36, 26.92], [0.21, 4.74, 27.04], [5.31, 3.27, 39.45], [4.41, 6.65, 39.45], [3.44, 4.62, 38.64], [0.62, 1.24, 38.63], [3.49, 1.84, 38.37], [0.58, 5.22, 38.35], [1.64, 3.21, 37.6], [2.43, 6.59, 37.6], [5.24, 1.56, 36.51], [4.47, 4.95, 36.51], [3.45, 2.94, 35.65], [0.62, 6.31, 35.64], [3.42, 0.12, 35.31], [0.64, 3.49, 35.3], [1.61, 1.47, 34.42], [2.46, 4.85, 34.43], [5.25, 6.55, 33.42], [4.45, 3.18, 33.43], [3.46, 1.18, 32.55], [0.61, 4.54, 32.54], [3.45, 5.1, 32.28], [0.62, 1.71, 32.23], [1.65, 6.48, 31.35], [2.4, 3.1, 31.42], [5.29, 4.87, 30.27], [4.57, 1.55, 30.27], [3.46, 6.33, 29.68], [0.76, 2.89, 29.45], [3.45, 3.51, 29.4], [0.73, 0.04, 29.19], [1.4, 4.81, 28.07], [2.58, 1.46, 28.45]], "relaxed_positions_A": [[5.05, 4.39, 6.63], [3.47, 0.98, 6.64], [2.77, 5.53, 8.17], [0.07, 2.15, 8.15], [2.81, 0.74, 8.47], [0.03, 4.12, 8.46], [2.86, 2.71, 8.7], [5.63, 6.09, 8.71], [0.73, 3.85, 10.29], [2.09, 0.5, 10.29], [4.8, 1.32, 10.76], [3.69, 4.68, 10.76], [2.71, 2.58, 12.28], [0.11, 5.96, 12.28], [2.82, 4.53, 12.54], [0.0, 1.15, 12.54], [2.94, 6.49, 12.8], [5.53, 3.11, 12.8], [0.89, 1.0, 14.29], [1.93, 4.38, 14.29], [4.75, 5.43, 14.81], [3.72, 2.05, 14.81], [2.71, 6.7, 16.3], [0.11, 3.32, 16.3], [2.82, 1.9, 16.56], [0.0, 5.28, 16.56], [2.94, 3.85, 16.82], [5.53, 0.47, 16.82], [0.89, 5.12, 18.31], [1.93, 1.74, 18.31], [4.75, 2.79, 18.84], [3.72, 6.17, 18.84], [2.71, 4.06, 20.33], [0.11, 0.68, 20.33], [2.82, 6.02, 20.59], [0.0, 2.64, 20.59], [2.94, 1.21, 20.85], [5.53, 4.59, 20.85], [0.98, 2.39, 22.25], [1.89, 5.95, 22.3], [4.59, 6.77, 23.12], [4.65, 2.89, 23.68], [0.86, 2.68, 26.24], [6.79, 4.62, 24.46], [2.89, 3.74, 24.11], [5.11, 0.2, 25.06], [1.8, 4.86, 27.08], [-0.03, 0.33, 27.07], [3.05, 1.47, 27.1], [-0.73, 4.41, 27.06], [5.39, 3.39, 39.62], [4.49, 6.77, 39.61], [3.52, 4.74, 38.8], [0.7, 1.36, 38.79], [3.57, 1.95, 38.53], [0.66, 5.33, 38.51], [1.72, 3.33, 37.76], [2.51, 6.71, 37.76], [5.32, 1.68, 36.67], [4.55, 5.06, 36.67], [3.53, 3.06, 35.81], [0.7, 6.43, 35.8], [3.5, 0.23, 35.48], [0.72, 3.61, 35.47], [1.69, 1.59, 34.58], [2.54, 4.97, 34.59], [5.36, 6.68, 33.56], [4.55, 3.26, 33.58], [3.56, 1.28, 32.67], [0.69, 4.65, 32.7], [3.54, 5.2, 32.48], [0.73, 1.82, 32.32], [1.75, 6.54, 31.45], [2.51, 3.24, 31.56], [5.5, 4.91, 30.36], [4.73, 1.53, 30.37], [3.57, 6.32, 29.87], [0.86, 2.93, 29.53], [3.63, 3.48, 29.58], [0.75, 0.1, 29.39], [0.69, 3.76, 27.39], [2.66, 1.42, 28.65]], "largest_force_eV_per_A": 0.072}, "notes_on_the_results": {"warnings": ["The joined cell has rearranged, moving an atom of F in XeF₄ by 3.0 Å and an atom of Si in PtSi by 1.7 Å, and another search could end elsewhere.", "The crystals have begun to react or mix, and the values include that. These atoms have lost at least half of their shortest bonds to their own crystal, and are bonded to the other: 4 F of XeF₄ (from Xe to Si) and 1 Si of PtSi (from Pt to F)."]}, "run_times": ["structure search with the learned potential PET-MAD and D3 (82 atoms): 239 s on 16 vCPUs (AMD EPYC).", "r²SCAN+rVV10 potentials and edges of a bulk crystal in our DFT code (10 atoms): 11 s on 16 vCPUs (AMD EPYC).", "HSE06 band edges of a bulk crystal in our DFT code (10 atoms): 10 s on 16 vCPUs (AMD EPYC).", "r²SCAN+rVV10 relaxation of a slab in our DFT code, 3 runs (32 to 82 atoms): 79 to 404 s each on 16 vCPUs (AMD EPYC).", "r²SCAN+rVV10 single point of a slab in our DFT code, 3 runs (32 to 82 atoms): 44 to 149 s each on 16 vCPUs (AMD EPYC)."]}